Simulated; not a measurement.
{"material": "Pm-3m RuAl(100) on F-43m ThNiSn(100)", "family": "metals on semiconductors and insulators", "design": {"substrate": "ThNiSn", "film": "RuAl", "fit": 1}, "method": "One abrupt interface between two stoichiometric slabs in vacuum, at 0 K, with the film strained to the substrate. Indices are on the axes of each space group's standard setting. Each crystal was relaxed beforehand in r²SCAN+rVV10 in VASP. The learned potential PET-MAD ranked its faces and endings, and with D3 chose the arrangement, and but for magnetic metals and some other magnets set the film's thinning and inner displacements and each slab's far face, which DFT holds as they are. r²SCAN+rVV10 in our DFT code (PAW, 480 eV, dipole correction) relaxed up to 6 Å on each side of the interface, and the same atoms of each slab alone, for up to three pairs of endings. The values are those of the pair with the highest work of separation less the cost of its two cuts, which is the potential's less what the bare slabs gain in DFT. Band edges are those of the unstrained bulk crystals in HSE06, plus any spin–orbit shift from r²SCAN in VASP, lined up by the atoms' potentials in each slab's middle, and followed to the interface along any field there.", "check_against_measurements": {"summary": "The barriers were compared with published measurements on 249 pairs, whatever face was measured and with a pair's two barriers related by its measured gap, and were 0.45 eV off for electrons and 0.53 for holes (root mean square), with the largest misses on wide gaps. Their differences between two substrates under one metal beat predicting none, though for electrons only narrowly without the gaps of over 5 eV, but those between two metals on one substrate didn't: they were 0.44 eV off against 0.38, though 70% of those measured at 0.2 eV or more had the right sign. The works were compared with those of 62 pairs, mostly from liquid drops on ceramics or glass and then raised by 28% (the median by which the solid metals' calculated surface energies exceed their liquids' measured surface tensions), and were 0.76 J/m² too high on average, most of all on nitrides, SiC and diamond, and their differences were worse than predicting none (1.04 against 0.54 J/m²). The dipole is unchecked. Where two metals' barriers were calculated to differ by 0.65 eV or more, the measured difference was typically a third of that, so a ranking of metals is the calculation's, and may not hold in real contacts. The 25 electron barriers that were calculated at 0.6 eV or less, with 1.5 eV or more for holes, were 0.5 eV too low on average. About a fifth of the library was added after this comparison: most of its magnets, ordered alloys and semimetals, every crystal of over 24 atoms, and those with Pr, Nd or a noble gas. Eleven electron barriers with those metals, seven of them Cr's, were then 0.77 eV off, or 0.43 without Cr on BN, which was 2.2 eV too low. Three more were stopped unfinished.", "properties": {"electron barrier": {"bar": "missed, with an error in a change of substrate of 0.63 eV, against a bar of 0.40 and 1.31 for predicting no change", "least_change_taken_as_resolved": "0.65 eV"}, "hole barrier": {"bar": "missed, with an error in a change of substrate of 0.80 eV, against a bar of 0.40 and 1.71 for predicting no change", "least_change_taken_as_resolved": "0.8 eV"}}, "failed": {"a barrier's change between two metals on one substrate": "an error of 0.44 eV, against a bar of 0.40 and 0.38 for predicting no change", "work of separation": "an error in a change of 1.04 J/m², against a bar of 0.45 and 0.54 for predicting no change"}}, "known_limit": "Against measurements of liquid metals on crystals with a gap, this method's works of separation did worse than predicting no change. They are those of ideal, clean faces, and can be many times the measured ones, above all on diamond, SiC and nitrides. Our DFT code often warns that a k-mesh, which is shifted off Γ, lacks the crystal's symmetry. For 107 bulk crystals with that warning, the HSE06 gaps were within 0.1 eV of VASP's. Its effect on the slabs is untested.", "warnings": ["Nothing tests how far the two crystals would react in time, or whether this interface could be grown. Other faces, endings or oxygen contents can give very different values."], "caution": "Some of these results are doubtful; see the notes after them.", "substrate": {"formula": "ThNiSn", "space_group": "F-43m", "lattice_lengths_A": [6.542, 6.542, 6.542], "face": "(100)", "cells_in_the_ending": 2, "outer_planes_before_relaxing": "Ni, Th₂Sn₂ at 1.6 Å", "on_the_relaxed_bare_face": "each element's outermost atom lies at a depth of 0.0 Å for Ni, 1.0 Å for Sn and 1.0 Å for Th", "hse06_gap_eV": 0.23, "r2scan_rvv10_gap_without_spin_orbit_coupling_eV": 0.43, "spin_orbit_coupling_included": true, "bare_ionisation_energy_eV": 4.01, "bare_electron_affinity_eV": 3.78}, "film": {"formula": "RuAl", "space_group": "Pm-3m", "lattice_lengths_A": [2.979, 2.979, 2.979], "face": "(100)", "cells_in_the_ending": 1, "outer_planes_before_relaxing": "Ru, Al at 1.5 Å, Ru at 3.0 Å", "on_the_relaxed_bare_face": "each element's outermost atom lies at a depth of 0.0 Å for Ru and 1.4 Å for Al", "note": "The lattice lengths are the unstrained crystal's, and the bare levels the strained film's.", "bare_work_function_eV": 4.49}, "fit": "5 cells of RuAl(100) on 2 of ThNiSn(100), with [02-1] along [001], in 42.8 Å² and 82 atoms; the film is strained by −1.8% and −1.8% in the plane and +1.9% along its normal", "values": {"electron_barrier_eV": 0.08, "hole_barrier_eV": 0.15, "work_of_separation_J_per_m2": 4.24, "shortest_distance_across_A": 2.43, "interface_dipole_eV": 0.63}, "standard_errors": {}, "definitions": {"electron_barrier_eV": "The substrate's conduction edge less the Fermi level.", "hole_barrier_eV": "The Fermi level less the substrate's valence edge.", "work_of_separation_J_per_m2": "The energy to part the interface into two relaxed slabs, with the film still strained.", "shortest_distance_across_A": "The shortest distance between an atom of the substrate and one of the film.", "interface_dipole_eV": "How far joining raises the film's levels against the substrate's, from where a common vacuum level puts them."}, "search": ["the learned potential PET-MAD, with D3's dispersion, relaxed 32 placings of 2 pairs of endings, and has a work of separation of 4.27 J/m² for this one", "ThNiSn(100) is made neutral by a partly filled outer plane, and ends, before relaxing and in 2 cells of its face, in Ni, Th₂Sn₂ at 1.6 Å", "RuAl ends, before relaxing and in one cell of its face, in Ru, Al at 1.5 Å, Ru at 3.0 Å"], "other_endings": [], "bonding": "shortest distance across 2.43 Å (Ru–Ni, the film's atom first); contacts within 1.17 times their covalent radii and 0.7 Å of both atoms' shortest: Ru–Ni 9.3 per nm² at 2.43–2.48 Å, Ru–Sn 16.4 per nm² at 2.67–3.12 Å, Ru–Th 14.0 per nm² at 2.70–2.98 Å, Al–Ni 2.3 per nm² at 2.75 Å", "structure": {"cell_A": [[4.626, 4.626, 0.0], [-4.626, 4.626, 0.0], [0.0, 0.0, 48.0]], "symbols": "Ni Th Sn Th Sn Ni Ni Th Sn Th Sn Ni Ni Th Sn Th Sn Ni Ni Th Sn Th Sn Ni Ni Th Sn Th Sn Ni Ni Th Sn Th Sn Ni Ni Th Sn Th Sn Ni Al Ru Al Ru Al Ru Al Ru Al Ru Al Ru Al Ru Al Ru Al Ru Al Ru Al Ru Al Ru Al Ru Al Ru Al Ru Al Ru Al Ru Al Ru Al Ru Al Ru", "substrate_atoms": 42, "positions_from_the_learned_potential_A": [[-2.31, 4.62, 7.37], [4.59, 4.63, 8.51], [2.31, 6.94, 8.44], [0.04, 4.63, 8.51], [2.31, 2.32, 8.43], [0.0, 6.94, 10.11], [0.0, 2.32, 10.11], [-2.31, 6.94, 11.73], [0.01, 4.62, 11.75], [2.31, 6.94, 11.73], [4.62, 4.63, 11.75], [-2.31, 4.63, 13.36], [2.31, 4.63, 13.36], [0.0, 0.0, 15.0], [2.31, 6.94, 15.0], [0.0, 4.63, 15.0], [2.31, 2.31, 15.0], [0.0, 6.94, 16.63], [0.0, 2.31, 16.63], [2.31, 2.31, 18.27], [0.0, 4.63, 18.27], [-2.31, 2.31, 18.27], [0.0, 0.0, 18.27], [-2.31, 4.63, 19.91], [2.31, 4.63, 19.91], [-4.63, 4.63, 21.54], [-2.31, 2.31, 21.54], [0.0, 4.63, 21.54], [2.31, 2.31, 21.54], [-0.0, 6.94, 23.18], [-0.0, 2.31, 23.18], [-2.31, 6.93, 24.79], [-0.03, 4.62, 24.82], [2.3, 6.95, 24.85], [-4.61, 4.63, 24.8], [-2.32, 4.66, 26.29], [2.31, 4.57, 26.15], [4.16, 4.58, 28.16], [-2.34, 3.02, 28.26], [0.5, 4.94, 28.18], [-2.27, 6.57, 28.09], [0.04, 2.43, 29.03], [-2.71, 3.34, 40.63], [-3.64, 5.18, 39.32], [-2.71, 3.33, 37.76], [-3.64, 5.19, 36.29], [-2.71, 3.33, 34.79], [-3.63, 5.18, 33.27], [-2.74, 3.27, 31.83], [-3.5, 5.15, 30.26], [0.06, 2.41, 40.63], [-0.86, 4.26, 39.32], [0.06, 2.41, 37.76], [-0.86, 4.26, 36.29], [0.06, 2.41, 34.78], [-0.86, 4.26, 33.28], [0.07, 2.4, 31.77], [-0.96, 4.28, 30.34], [0.99, 5.19, 40.63], [0.06, 7.04, 39.32], [0.99, 5.18, 37.76], [0.06, 7.04, 36.29], [0.99, 5.19, 34.79], [0.06, 7.04, 33.3], [0.94, 5.21, 31.78], [0.04, 7.04, 30.09], [3.76, 4.26, 40.63], [2.84, 6.11, 39.32], [3.76, 4.26, 37.76], [2.84, 6.11, 36.29], [3.77, 4.26, 34.79], [2.84, 6.09, 33.28], [3.82, 4.25, 31.76], [2.81, 6.07, 30.31], [-1.79, 6.11, 40.63], [1.91, 3.33, 39.32], [-1.79, 6.11, 37.76], [1.91, 3.33, 36.29], [-1.8, 6.11, 34.79], [1.91, 3.35, 33.28], [-1.77, 6.18, 31.83], [1.93, 3.37, 30.31]], "relaxed_positions_A": [[-2.31, 4.62, 7.37], [4.59, 4.63, 8.51], [2.31, 6.94, 8.44], [0.04, 4.63, 8.51], [2.31, 2.32, 8.43], [0.0, 6.94, 10.11], [0.0, 2.32, 10.11], [-2.31, 6.94, 11.73], [0.01, 4.62, 11.75], [2.31, 6.94, 11.73], [4.62, 4.63, 11.75], [-2.31, 4.63, 13.36], [2.31, 4.63, 13.36], [0.0, 0.0, 15.0], [2.31, 6.94, 15.0], [0.0, 4.63, 15.0], [2.31, 2.31, 15.0], [0.0, 6.94, 16.63], [0.0, 2.31, 16.63], [2.31, 2.31, 18.27], [0.0, 4.63, 18.27], [-2.31, 2.31, 18.27], [0.0, 0.0, 18.27], [-2.31, 4.63, 19.91], [2.31, 4.63, 19.91], [-4.63, 4.63, 21.54], [-2.31, 2.31, 21.54], [0.0, 4.63, 21.54], [2.31, 2.31, 21.54], [0.0, 6.94, 23.18], [0.0, 2.31, 23.18], [-2.31, 6.94, 24.78], [-0.04, 4.62, 24.81], [2.31, 6.94, 24.83], [-4.59, 4.64, 24.8], [-2.32, 4.66, 26.26], [2.31, 4.58, 26.12], [4.13, 4.57, 28.18], [-2.34, 3.05, 28.29], [0.52, 4.95, 28.21], [-2.29, 6.54, 28.11], [0.03, 2.42, 29.08], [-2.71, 3.33, 40.69], [-3.64, 5.18, 39.37], [-2.71, 3.33, 37.82], [-3.64, 5.18, 36.34], [-2.7, 3.32, 34.83], [-3.63, 5.17, 33.31], [-2.75, 3.27, 31.86], [-3.5, 5.16, 30.26], [0.07, 2.41, 40.69], [-0.86, 4.25, 39.37], [0.06, 2.4, 37.82], [-0.86, 4.25, 36.34], [0.07, 2.4, 34.82], [-0.86, 4.26, 33.31], [0.07, 2.39, 31.83], [-0.95, 4.26, 30.36], [0.99, 5.18, 40.69], [0.06, 7.03, 39.37], [0.99, 5.18, 37.82], [0.06, 7.03, 36.34], [0.99, 5.18, 34.84], [0.06, 7.03, 33.34], [0.94, 5.2, 31.81], [0.04, 7.03, 30.12], [3.77, 4.26, 40.69], [2.84, 6.1, 39.37], [3.77, 4.25, 37.82], [2.84, 6.1, 36.34], [3.77, 4.26, 34.84], [2.84, 6.08, 33.32], [3.83, 4.23, 31.79], [2.82, 6.06, 30.34], [-1.78, 6.11, 40.69], [1.92, 3.33, 39.37], [-1.79, 6.1, 37.82], [1.92, 3.33, 36.34], [-1.8, 6.11, 34.83], [1.92, 3.36, 33.32], [-1.77, 6.17, 31.86], [1.91, 3.37, 30.32]], "largest_force_eV_per_A": 0.02}, "notes_on_the_results": {"warnings": ["The slab of ThNiSn carries a field, by which its levels are put 0.13 eV higher at the interface than in its middle. The values are less sure for that.", "Alone, the slab of ThNiSn has states deep in its gap, as a face that isn't fully reconstructed does. Its bare levels, the dipole and the work may therefore be far from a real surface's, and so may the line-up where the crystals hardly bond."]}, "run_times": ["structure search with the learned potential PET-MAD and D3 (82 atoms): 147 s on 16 vCPUs (AMD EPYC).", "r²SCAN+rVV10 potentials and edges of a bulk crystal in our DFT code (3 atoms): 6 s on 16 vCPUs (AMD EPYC).", "HSE06 band edges of a bulk crystal in our DFT code (3 atoms): 14 s on 16 vCPUs (AMD EPYC).", "r²SCAN+rVV10 relaxation of a slab in our DFT code, 3 runs (40 to 82 atoms): 131 to 326 s each on 16 vCPUs (AMD EPYC).", "r²SCAN+rVV10 single point of a slab in our DFT code, 3 runs (40 to 82 atoms): 67 to 256 s each on 16 vCPUs (AMD EPYC, Intel Xeon)."]}